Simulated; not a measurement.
{"reaction": "SiH2I2 + SiH(CH3)3 → SiH3I + SiI(CH3)3", "what": "Exchange of ligands in the gas: I on Si changes places with H on the Si of SiH(CH3)3.", "about": "One reaction of two uncharged molecules in the gas. The first is a precursor for atomic layer or chemical vapour deposition, a fragment of one or the product of its earlier exchanges, and the other a co-reactant, etchant, by-product or radical that it may meet. Such reactions run where doses overlap, and are only analogues of those on a surface. The reaction was listed by rule, so the same pair may react faster in another way, and its molecules may never have been made. Each is taken as a monomer, though some, such as BH3 and many of Al's, dimerise. Formulas show which atoms are joined, and no multiple bonds.", "method": {"program": "PySCF 2.15.1, in Gaussian basis sets with density fitting. Elements beyond Kr have scalar-relativistic core potentials, and lighter ones no relativity.", "search": "The learned potential OrbMol-v2 searched each molecule's shapes, conformers and spins. It sought the path from random guesses with the bonds half made, and by drawing the free molecules together, and followed each saddle down on both sides. Isomers of one complex are taken to interconvert freely.", "structures": "The lowest few forms of each molecule and the lowest path's saddles were relaxed in ωB97X-D3(BJ), in def2-TZVP with def2-SVP on C and H. So were that path's intermediates, and the reactants' complex and the deepest one where the potential binds them by over 34 kJ/mol, in one whole spin. That functional also gave the harmonic vibrations (by finite differences), the dipoles, the Mayer bond orders and the Hirshfeld charges, whose free atoms are spherical, spin-restricted Hartree–Fock ones.", "energies": "Single points on those structures in def2-TZVPD, with no counterpoise correction. ωB97M-V is the main method, and each molecule has the spin that is lowest in it. Open shells are unrestricted, and so is a singlet saddle, pair's complex or molecule with a partly filled d shell, where ωB97X-D3(BJ) finds that lower. Those states were tested for stability only in that functional, from which the others start. The d⁰ molecules of Cr, Ru and Os were tested too, unless a doubt says otherwise, but are taken as open shells only where all four functionals prefer that by 8 kJ/mol or more, since exact exchange favours it. Other singlet molecules are restricted and untested. r²SCAN has no exact exchange, and usually puts barriers too low. Spin–orbit coupling is left out, but for the levels of free O, OH and halogen atoms, which are from separate first-order PBE0 runs in our DFT code.", "CCSD(T)": "On restricted Hartree–Fock orbitals with a frozen core, in def2-TZVPP, plus MP2's change on going to def2-QZVPP. It isn't extrapolated to a complete basis. Transition metals' outer s and p shells, and the d shells of Ga to Br and In to I, are correlated in these valence bases with no counterpoise correction, which overbinds their saddles and complexes (by up to 26 kJ/mol, or 39%, in a few tests in MP2).", "thermal_terms": "Ideal gases at 1 bar, of rigid rotors with unscaled harmonic vibrations, each in one conformer. The entropy of modes under about 100 cm⁻¹ is damped by Grimme's formula. All the methods share these terms.", "rates": "Transition-state theory from the free reactants over each saddle, with Eckart's tunnelling. That is in series with their meeting, as hard spheres 5 Å across, and with the products' parting, by detailed balance with such a meeting (or for a single product, with its falling apart at kT/h). They're forward rates, in the limit of high pressure, with any complex in a steady state. An error of 10 kJ/mol changes one eightfold at 300 °C. The shared entropies' error can be tenfold too, and isn't in the spread."}, "known_errors": ["Against measurements on small molecules, ωB97M-V missed three of our five marks. Its reaction enthalpies are off by 7 kJ/mol on average (8%) in 27 cases with no transition metal, which passed, and by 20 (24%) in 14 with one, which missed. Its 16 rates of abstraction are off threefold on average, which passed. Its 12 other rates are off twentyfold, and their changes between like cases by 106%, which missed. The worst are its only two of transition metals: Ti(NMe2)4 with NH3 is ten million times too slow, for no known reason, and Fe(CO)4 with H2, which changes spin, 20,000 times too fast. Its 20 activation energies are off by 7 kJ/mol (42%), which missed. In that order CCSD(T), which lacks that Ti case, is off by 6%, 16%, elevenfold, eightfold and 21%. Four more cases have no calculated rate. Nearly all the rates are of silanes and germanes, and none is of Mo, W, Ru, Rh or Ir, nor of an exchange between centres, a silylation, an addition to an oxo or a transfer of O.", "In 47 random cases with a rate, most of them small, a separate search from other random starts gave one over ten times higher in 1 (2%), by 300,000 times, and over ten times lower in 2.", "DFT refines only the potential's lowest saddle for a stage, unless that fails. "], "molecules": {"SiH2I2": {"spin": "singlet", "reacting_bonds": ["Si–I 2.41 Å, order 1.18"], "charges_e": ["Si +0.24"], "dipole_D": 0.84, "symmetry_number": 2}, "SiH(CH3)3": {"spin": "singlet", "reacting_bonds": ["Si–H 1.49 Å, order 0.94"], "charges_e": ["Si +0.36"], "dipole_D": 0.64, "symmetry_number": 3}, "SiH3I": {"spin": "singlet", "reacting_bonds": ["Si–H 1.48 Å, order 0.95"], "charges_e": ["Si +0.28"], "dipole_D": 1.18, "symmetry_number": 3}, "SiI(CH3)3": {"spin": "singlet", "reacting_bonds": ["Si–I 2.45 Å, order 1.06"], "charges_e": ["Si +0.35"], "dipole_D": 2.63, "symmetry_number": 3}}, "reaction_enthalpy_at_298_K_kJ_mol": {"ωB97M-V": -24.5, "PW6B95-D3(BJ)": -20.8, "PBE0-D3(BJ)": -22.7, "r²SCAN-D4": -22.3, "CCSD(T)": -23.9, "range": "3.7 kJ/mol, 16% of their mean size", "signs": "agree"}, "of_which_zero_point_kJ_mol": -0.9, "reaction_entropy_at_298_K_J_mol_K": -4.8, "ωB97M-V_reaction_free_energy_at_1_bar_kJ_mol": {"100 °C": -22.9, "200 °C": -22.7, "300 °C": -22.5, "400 °C": -22.4}, "paths": [{"whole_spin": "singlet", "tries": 128, "path": "The lowest found. A lower one may exist.", "stages": [{"saddle_between": "the reactants' complex and the products' complex, by descents on the potential, whose saddle is like this one", "imaginary_mode_cm-1": "151i", "enthalpy_over_the_free_reactants_at_298_K_kJ_mol": {"ωB97M-V": 132.9, "PW6B95-D3(BJ)": 124.3, "PBE0-D3(BJ)": 119.6, "r²SCAN-D4": 126.1, "CCSD(T)": 141.6, "range": "22.0 kJ/mol, 17% of their mean size", "signs": "agree"}, "of_which_zero_point_kJ_mol": 3.3, "entropy_at_298_K_J_mol_K": -163.8, "parting": ["Si–I 2.85 Å, order 0.53", "Si–H 1.76 Å, order 0.32"], "forming": ["Si–H 1.52 Å, order 0.59", "Si–I 2.97 Å, order 0.43"], "other_bonds_between_the_two": ["Si–Si 3.02 Å, order 0.18"], "charge_on_the_first_reactants_atoms_e": -0.23, "structure_Å": "I 0.00 0.00 0.00; Si -0.43 2.27 -1.67; H -1.84 2.10 -1.31; H 0.28 1.47 -2.68; I -0.48 4.50 -2.79; C 3.04 1.25 -0.84; H 4.03 1.74 -0.87; H 2.66 1.20 -1.87; H 3.14 0.22 -0.47; Si 1.92 2.26 0.23; H 0.44 2.82 -0.55; C 1.77 1.99 2.05; H 1.92 0.94 2.32; H 2.51 2.63 2.56; H 0.77 2.28 2.40; C 2.36 4.06 -0.03; H 3.37 4.22 0.40; H 1.66 4.74 0.49; H 2.38 4.34 -1.09"}]}], "rates": {"°C": [100, 200, 300, 400], "log10_rate_constant_cm3_per_molecule_and_s": {"ωB97M-V": [-33.6, -29.6, -26.9, -25.0], "PW6B95-D3(BJ)": [-32.4, -28.6, -26.1, -24.4], "PBE0-D3(BJ)": [-31.8, -28.1, -25.7, -24.0], "r²SCAN-D4": [-32.7, -28.8, -26.3, -24.5], "CCSD(T)": [-34.9, -30.6, -27.7, -25.7], "range": [3.1, 2.5, 2.0, 1.7]}, "ωB97M-V_log10_chance_per_collision": [-24.1, -20.1, -17.5, -15.6], "ωB97M-V_limited_at_300_°C_by": "a saddle", "ωB97M-V_tunnelling_factor_at_the_highest_saddle": [1.0, 1.0, 1.0, 1.0]}, "doubts": ["Some of these results are doubtful; see the notes after them."], "notes_on_the_results": {"doubts": ["On the potential the singlet saddle's descent towards the reactants stops in a strained form, about 92 kJ/mol over them. The way between the two wasn't sought, so the barrier may be higher."]}, "run_times": ["search over shapes, conformers and spins, with the learned potential OrbMol-v2, 4 runs (5 to 14 atoms): 13 to 27 s each on 4 vCPUs (AMD EPYC, Intel Xeon).", "ωB97X-D3(BJ) relaxations and vibrations, and single points in four functionals, in PySCF, 3 runs (5 to 14 atoms): 50 to 213 s each on 4 vCPUs (AMD EPYC).", "ωB97X-D3(BJ) relaxations and vibrations, and single points in four functionals, in PySCF (14 atoms): 281 s on 8 vCPUs (AMD EPYC).", "search for a reaction's path, with the learned potential OrbMol-v2, 2 runs (19 atoms): 320 to 503 s each on 16 vCPUs (AMD EPYC, Intel Xeon).", "ωB97X-D3(BJ) saddle search and vibrations, and single points in four functionals, in PySCF (19 atoms): 1,327 s on 8 vCPUs (AMD EPYC).", "CCSD(T) in a triple-zeta basis, and MP2 in that and a quadruple-zeta one, in PySCF (19 atoms): 4,860 s on 32 vCPUs (AMD EPYC).", "CCSD(T) in a triple-zeta basis, and MP2 in that and a quadruple-zeta one, in PySCF, 2 runs (5 to 14 atoms): 122 to 525 s each on 8 vCPUs (AMD EPYC, Intel Xeon).", "CCSD(T) in a triple-zeta basis, and MP2 in that and a quadruple-zeta one, in PySCF (5 atoms): 39 s on 4 vCPUs (AMD EPYC).", "CCSD(T) in a triple-zeta basis, and MP2 in that and a quadruple-zeta one, in PySCF (14 atoms): 568 s on 16 vCPUs (AMD EPYC)."]}